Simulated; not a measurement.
{"property": "how strain changes a point defect's energies", "host": "α-quartz", "formula": "SiO2", "defect": "B on a site of Si paired with S on a site of O", "symbol": "B_Si–S_O", "method": "Plane-wave PAW DFT, in a supercell of 144 sites with one k-point away from Γ, Gaussian smearing of 0.01 eV and no symmetry, at 0 K and without vibrations, dispersion or spin–orbit coupling. Each charge starts from its own lowest site, structure and spin, which a search of many sites, rebonded shapes and random moves had found in r²SCAN and HSE06, without strain and with an older build. HSE06 relaxed the atoms to 0.005 eV/Å without strain, and to 0.01 at each strain of the series. DD-r²SCAN and r²SCAN each moved the atoms again, without strain. Each method has its own lattice and elastic constants, and its cutoff's middle is 510 eV in HSE06, 570 eV in DD-r²SCAN and 570 eV in r²SCAN. DD-r²SCAN is a dielectric-dependent global hybrid on r²SCAN, whose 41.7% of exact exchange is the inverse of r²SCAN's optical permittivity. G₀W₀ gives only the slope of the host's gap, on r²SCAN's orbitals and lattice and among 4×4×2 k-points, and warned that its gap or screening isn't converged. Each relaxed cell was searched for lower electronic states, with an open shell's net spin held. A strained one starts from the unstrained structure and magnetic order, so another form may come lower under strain. Dipoles come from the stress less the perfect supercell's, averaged over the defect's own symmetry. Charged formation energies have Kumagai and Oba's correction, with r²SCAN's static permittivity and its slope in the strain. Their dipoles take the band edge's own slope, in place of the program's estimated offset.", "known_error": "Against measurements, and as a share of their mean size, HSE06 missed the volumes of 12 dopants in Si, Ge, GaAs and diamond by 20% on average, the pressure shifts of 16 levels in Si, Ge, GaAs and InP by 19%, and the traceless dipoles of 6 defects in Si and diamond by 26%, with every clear sign right. Most of those levels' shifts are largely the band's own. No other host was checked, and so no oxide or nitride.", "definitions": "Strain and stress are positive in tension. The conventional cell's a lies along x and its b in the plane of x and y, and tensors are listed as xx, yy, zz, yz, xz and xy. The elastic dipole is minus the formation energy's slope in the strain, with the atoms' chemical potentials fixed. The relaxation volume is that energy's slope in the pressure, where 1 Å³ is 6.24 meV/GPa. It's the crystal's change of volume at a fixed number of sites. An atom's listed neighbours are only its nearest, and may leave out bonds that are over about a tenth longer. A charged defect's values depend on where its electrons go, and have the Fermi level tied to the valence band's top unless they name the conduction band. Where a strain splits either edge, dipoles and slopes take its mean, while the series takes the highest valence state and the lowest conduction one. Under biaxial strain the crystal is a film on the named plane with a free face, and under uniaxial stress a bar along the named direction with free sides, both by linear elasticity. Slopes are for the printed orientation under each equivalent plane or direction. The series takes at each sign the one that lowers the energy most, as if the defect could turn. Each charge is oriented and turned by itself, so the difference of two charges' printed slopes needn't be a level's. The values hold only for the printed form and its copies under the host's symmetry. Any form on an unlike site or along an unlike bond wasn't strained, though it can lie close in energy and have slopes of the other sign.", "notes": ["In this host relaxation volumes, and the slopes that follow from them, can depend on the supercell's size. In r²SCAN a larger supercell changed 5 of 14 tested states' relaxation volumes in this host by 12 to 26%.", "A charged state's volume from the pressure series' energies is rough in this host. A level that involves a strongly relaxed state can depend on the cell. ", "By the search it can also take the charge +1, +2 and +3, at which it wasn't strained.", "All the methods share a supercell and k-point that needn't have the host's symmetry. Where an unpaired electron has nearly equal orbitals to choose from, that can pick one or turn the dipole."], "host_crystal": {"space_group": "P3_221", "a_b_c_Å": {"HSE06": [4.982, 4.982, 5.467], "DD-r²SCAN": [4.904, 4.904, 5.392], "r²SCAN": [4.919, 4.919, 5.416]}, "volume_per_atom_Å3": {"HSE06": 13.06, "DD-r²SCAN": 12.48, "r²SCAN": 12.61}, "bulk_modulus_GPa": {"HSE06": 32, "DD-r²SCAN": 36, "r²SCAN": 38}, "elastic_constants_in_HSE06_GPa": {"C11": 87, "C12": -3, "C13": 7, "C14": 20, "C24": -20, "C33": 94, "C44": 55, "C56": 20, "C66": 45}, "band_gap_eV": {"HSE06": 7.7, "DD-r²SCAN": 10.63, "r²SCAN": 6.61}, "gap_under_pressure_meV_per_GPa": {"HSE06": 105.0, "DD-r²SCAN": 129.0, "r²SCAN": 93.1, "G₀W₀": 77.2}, "dipole_to_add_per_unit_charge_for_the_conduction_band_in_HSE06_eV": [3.5, 3.5, 3.0, 0.0, 0.0, 0.0]}, "states": [{"charge": 0, "net_spin_μB": 1, "structure_in_HSE06": {"point_group_within_0.04_Å": "1", "in_words": "One B lies between the sites, with 3 O at 1.37 Å. One S has 1 Si at 2.09 Å, and lies 0.60 Å from a site of O, which in the perfect crystal has 2 neighbours at a mean 1.61 Å. A site of Si, which in the perfect crystal has 4 neighbours at a mean 1.61 Å, is empty, with 3 O at 1.54 to 1.65 Å and 1 S at 1.86 Å from its middle. The host's other largest moves are O by 0.63 Å, O by 0.40 Å, O by 0.39 Å and O by 0.35 Å. The largest moments, in μB, are 0.82 on S.", "nearest_atoms_Å": ["B -0.98 0.44 0.38", "S 1.23 -0.66 -0.53", "O -0.26 1.29 1.17", "O -1.32 -0.80 0.84", "O -1.51 0.89 -0.80", "Si 2.41 0.41 -1.89", "O 2.55 -0.60 -3.13", "O -2.82 -0.96 2.93"]}, "Bader_charges_and_volumes_in_HSE06": "B +2.45 e and 1.4 Å³; S -0.70 e and 29.6 Å³; the perfect host's O -1.68 e and 18.2 Å³; the perfect host's Si +3.35 e and 2.7 Å³", "elastic_dipole_eV": {"HSE06": [9.1, -2.5, 1.2, 2.5, -5.0, -3.2], "DD-r²SCAN": [9.2, -1.9, 1.8, 2.3, -5.3, -3.5], "r²SCAN": [8.1, -1.6, 1.6, 1.6, -4.9, -3.2]}, "relaxation_volume_Å3": {"HSE06": 13.4, "DD-r²SCAN": 14.0, "r²SCAN": 11.6}, "slopes_of_the_formation_energy": {"meV_per_%_of_biaxial_strain": {"(0 0 1)": {"HSE06": -64, "DD-r²SCAN": -70, "r²SCAN": -61}}, "meV_per_%_of_strain_under_uniaxial_stress": {"[1 0 0]": {"HSE06": -81, "DD-r²SCAN": -84, "r²SCAN": -76}, "[1 1 0]": {"HSE06": 8, "DD-r²SCAN": 13, "r²SCAN": 17}, "[0 1 0]": {"HSE06": -18, "DD-r²SCAN": -19, "r²SCAN": -17}}}}, {"charge": -1, "net_spin_μB": 0, "structure_in_HSE06": {"point_group_within_0.1_Å": "1", "in_words": "One B has 3 O at 1.44 Å and 1 S at 2.03 Å, and lies 0.36 Å from a site of Si, which in the perfect crystal has 4 neighbours at a mean 1.61 Å. One S has 1 B at 2.03 Å and 1 Si at 2.04 Å, and lies 0.52 Å from a site of O, which in the perfect crystal has 2 neighbours at a mean 1.61 Å. The host's other largest moves are O by 0.53 Å and O by 0.32 Å.", "nearest_atoms_Å": ["B -0.91 0.40 0.24", "S 0.86 -0.42 -0.30", "O -0.68 1.44 1.20", "O -1.52 -0.77 0.81", "O -1.64 0.88 -0.91", "Si 1.98 0.48 -1.75", "O -3.08 -0.83 2.90"]}, "Bader_charges_and_volumes_in_HSE06": "B +2.34 e and 1.6 Å³; S -1.34 e and 30.2 Å³", "elastic_dipole_eV": {"HSE06": [4.4, -1.5, -0.1, 2.9, -3.7, -2.8], "DD-r²SCAN": [5.1, -0.7, 0.4, 2.7, -3.8, -3.3], "r²SCAN": [4.9, -0.4, 0.6, 2.3, -3.6, -3.1]}, "relaxation_volume_Å3": {"HSE06": 5.1, "DD-r²SCAN": 7.4, "r²SCAN": 7.7}, "relaxation_volume_with_the_Fermi_level_at_the_conduction_band_Å3": {"HSE06": -11.8, "DD-r²SCAN": -13.2, "r²SCAN": -7.2}, "slopes_of_the_formation_energy": {"meV_per_%_of_biaxial_strain": {"(0 0 1)": {"HSE06": -29, "DD-r²SCAN": -43, "r²SCAN": -44}}, "meV_per_%_of_strain_under_uniaxial_stress": {"[1 0 0]": {"HSE06": -34, "DD-r²SCAN": -40, "r²SCAN": -41}, "[1 1 0]": {"HSE06": 10, "DD-r²SCAN": 12, "r²SCAN": 13}, "[0 1 0]": {"HSE06": -17, "DD-r²SCAN": -26, "r²SCAN": -27}}}}], "levels": [{"transition": "(0/-1)", "above_the_valence_band_eV": {"HSE06": 3.56, "DD-r²SCAN": 5.37, "r²SCAN": 2.67}, "growth_of_its_distance_from_the_valence_band_meV_per_GPa": {"HSE06": -52, "DD-r²SCAN": -41, "r²SCAN": -25}, "growth_of_its_distance_from_the_conduction_band_meV_per_GPa": {"HSE06": 157, "DD-r²SCAN": 170, "r²SCAN": 118}}], "agreement_of_the_methods": "Each of the defect's volumes and slopes has 3 methods. Of the 13 that aren't close to zero, they agree on every sign, and their range is a median 31% of the largest size. They agree on the order of the charges' volumes.", "series_in_HSE06": {"hydrostatic_pressure": {"volume_change_%": [-1.5, 0.0, 1.5], "pressure_GPa": [0.52, 0.0, -0.45], "band_gap_eV": [7.754, 7.702, 7.649], "charge_0": {"change_in_formation_energy_meV": [40, 0, -39], "mean_distance_from_B_to_its_3_nearest_O_Å": [1.369, 1.368, 1.367], "mean_distance_from_S_to_its_1_nearest_Si_Å": [2.091, 2.092, 2.093]}, "charge_-1": {"change_in_formation_energy_meV": [17, 0, -17], "mean_distance_from_B_to_its_3_nearest_O_Å": [1.436, 1.436, 1.435], "mean_distance_from_S_to_its_1_nearest_B_Å": [2.018, 2.027, 2.034]}, "(0/-1)_above_the_valence_band_eV": [3.536, 3.559, 3.581]}, "biaxial_strain_on_(0 0 1)": {"strain_%": [-2.0, -1.0, 0.0, 1.0, 2.0], "stress_GPa": [-1.82, -0.88, 0.0, 0.78, 1.53], "volume_change_per_unit_strain": 1.85, "band_gap_eV": [7.834, 7.768, 7.702, 7.633, 7.55], "rise_of_the_valence_top_beyond_its_mean_slope_meV": [-1, -1, 0, 4, 21], "charge_0": {"change_in_formation_energy_meV": [114, 60, 0, -64, -133], "mean_distance_from_B_to_its_3_nearest_O_Å": [1.374, 1.371, 1.368, 1.366, 1.365], "mean_distance_from_S_to_its_1_nearest_Si_Å": [2.092, 2.092, 2.092, 2.093, 2.093]}, "charge_-1": {"change_in_formation_energy_meV": [67, 31, 0, -31, -72], "mean_distance_from_B_to_its_3_nearest_O_Å": [1.438, 1.437, 1.436, 1.435, 1.433], "mean_distance_from_S_to_its_1_nearest_B_Å": [2.001, 2.014, 2.027, 2.038, 2.048]}, "(0/-1)_above_the_valence_band_eV": [3.512, 3.53, 3.559, 3.593, 3.62]}, "uniaxial_stress_along_[1 0 0]_unless_another_is_named": {"strain_%": [-1.0, 0.0, 1.0], "stress_GPa": [-0.8, 0.0, 0.8], "volume_change_per_unit_strain": 0.89, "band_gap_eV": [7.733, 7.702, 7.657], "rise_of_the_valence_top_beyond_its_mean_slope_meV": [0, 0, 13], "charge_0": {"direction": ["[1 1 0]", null, "[1 0 0]"], "change_in_formation_energy_meV": [-7, 0, -84], "mean_distance_from_B_to_its_3_nearest_O_Å": [1.369, 1.368, 1.367], "mean_distance_from_S_to_its_1_nearest_Si_Å": [2.093, 2.092, 2.093]}, "charge_-1": {"direction": ["[1 1 0]", null, "[1 0 0]"], "change_in_formation_energy_meV": [-8, 0, -47], "mean_distance_from_B_to_its_3_nearest_O_Å": [1.436, 1.436, 1.435], "mean_distance_from_S_to_its_1_nearest_B_Å": [2.024, 2.027, 2.04]}, "(0/-1)_above_the_valence_band_eV": [3.558, 3.559, 3.596]}}, "run_times": ["HSE06 relaxation and search for lower states of the perfect supercell, in the DFT code (144 atoms): 24 s on one H200.", "HSE06 relaxation and search for lower states, in the DFT code, 2 runs (144 atoms): 35 s each on one H100.", "HSE06 relaxations and searches for lower states under strain of the perfect supercell, in the DFT code, 2 runs (144 atoms): 36 to 37 s each on one H100.", "HSE06 relaxations and searches for lower states under strain of the perfect supercell, in the DFT code, 2 runs (144 atoms): 39 to 68 s each on one H200.", "HSE06 relaxations and searches for lower states under strain, in the DFT code, 2 runs (144 atoms): 140 to 195 s each on one H100.", "DD-r²SCAN relaxation and search for lower states of the perfect supercell, in the DFT code (144 atoms): 47 s on one H200.", "DD-r²SCAN relaxation and search for lower states, in the DFT code, 2 runs (144 atoms): 50 to 76 s each on one H100.", "r²SCAN relaxation and search for lower states of the perfect supercell, in the DFT code (144 atoms): 97 s on 8 vCPUs (AMD EPYC).", "r²SCAN relaxation and search for lower states, in the DFT code, 2 runs (144 atoms): 113 to 282 s each on 8 vCPUs (AMD EPYC 9755)."]}